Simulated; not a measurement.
{"material": "Cmce Ba₂PdF₆(100) on I4/mmm SnF₄(001)", "family": "junctions of semiconductors and insulators", "design": {"substrate": "SnF4", "film": "Ba2PdF6", "fit": 1}, "method": "One abrupt interface between two stoichiometric slabs in vacuum, at 0 K, with the film strained to the substrate. Indices are on the axes of each space group's standard setting. Each crystal was relaxed beforehand in r²SCAN+rVV10 in VASP. The learned potential PET-MAD ranked its faces and endings, and with D3 chose the arrangement, and but for magnetic metals and some other magnets set the film's thinning and inner displacements and each slab's far face, which DFT holds as they are. r²SCAN+rVV10 in our DFT code (PAW, 480 eV, dipole correction) relaxed up to 6 Å on each side of the interface, and the same atoms of each slab alone, for up to three pairs of endings. The values are those of the pair with the highest work of separation less the cost of its two cuts, which is the potential's less what the bare slabs gain in DFT. Band edges are those of the unstrained bulk crystals in HSE06, plus any spin–orbit shift from r²SCAN in VASP, lined up by the atoms' potentials in each slab's middle, and followed to the interface along any field there.", "check_against_measurements": {"summary": "The valence offsets were compared with published measurements on 103 pairs, whatever face was measured, and the conduction offsets on 40, many of them derived from measured gaps. They were 0.91 and 0.93 eV off (root mean square). Half of the valence offsets were within 0.38 eV, but 19 missed by over 1 eV, and the worst by 3.9 eV. Sorted afterwards, those with a face that is said to be made neutral by a partly filled plane, or with a warning of a field, did no better than predicting no change, and those with a gap of over 6 eV were about 1.2 eV off. The work and the dipole are unchecked. About a fifth of the library was added after this comparison: most of its magnets, ordered alloys and semimetals, every crystal of over 24 atoms, and those with Pr, Nd or a noble gas.", "properties": {"valence offset": {"bar": "missed, with a mean error in a change of 0.92 eV, against a bar of 0.35 and 1.76 for predicting no change", "least_change_taken_as_resolved": "0.95 eV"}, "conduction offset": {"bar": "missed, with a mean error in a change of 0.70 eV, against a bar of 0.35 and 1.42 for predicting no change", "least_change_taken_as_resolved": "0.95 eV"}}}, "known_limit": "Our DFT code often warns that a k-mesh, which is shifted off Γ, lacks the crystal's symmetry. For 107 bulk crystals with that warning, the HSE06 gaps were within 0.1 eV of VASP's. Its effect on the slabs is untested.", "warnings": ["Nothing tests how far the two crystals would react in time, or whether this interface could be grown. Other faces, endings or oxygen contents can give very different values."], "caution": "Some of these results are doubtful; see the notes after them.", "substrate": {"formula": "SnF4", "space_group": "I4/mmm", "lattice_lengths_A": [4.065, 4.065, 7.606], "face": "(001)", "cells_in_the_ending": 1, "outer_planes_before_relaxing": "F, SnF₂ at 1.9 Å", "on_the_relaxed_bare_face": "each element's outermost atom lies at a depth of 0.0 Å for F and 1.9 Å for Sn", "hse06_gap_eV": 5.54, "r2scan_rvv10_gap_without_spin_orbit_coupling_eV": 4.07, "spin_orbit_coupling_included": true, "bare_ionisation_energy_eV": 12.5, "bare_electron_affinity_eV": 6.96}, "film": {"formula": "Ba2PdF6", "space_group": "Cmce", "lattice_lengths_A": [17.05, 6.141, 6.14], "face": "(100)", "cells_in_the_ending": 1, "outer_planes_before_relaxing": "F₂, Ba₂ at 1.5 Å, F₄ at 2.9 Å (the cut goes through a plane of F₄, and leaves it partly filled, with F₂)", "on_the_relaxed_bare_face": "each element's outermost atom lies at a depth of 0.0 Å for F, 1.2 Å for Ba and 3.5 Å for Pd", "note": "The lattice lengths are the unstrained crystal's, and the bare levels the strained film's.", "hse06_gap_eV": 4.02, "r2scan_rvv10_gap_without_spin_orbit_coupling_eV": 2.19, "spin_orbit_coupling_included": true, "bare_ionisation_energy_eV": 7.11, "bare_electron_affinity_eV": 3.09}, "fit": "2 cells of Ba₂PdF₆(100) on 5 of SnF₄(001), with [011] along [120], in 82.6 Å² and 233 atoms; the film is strained by +4.7% and +4.7% in the plane and −4.9% along its normal", "values": {"valence_offset_eV": 4.33, "conduction_offset_eV": 2.81, "work_of_separation_J_per_m2": 0.31, "shortest_distance_across_A": 2.64, "interface_dipole_eV": -1.06, "alignment": "staggered (type II), with the lower conduction edge in SnF₄ and the higher valence edge in Ba₂PdF₆"}, "standard_errors": {"valence_offset_eV": 0.2, "conduction_offset_eV": 0.2, "interface_dipole_eV": 0.2}, "definitions": {"valence_offset_eV": "The film's valence edge less the substrate's.", "conduction_offset_eV": "The film's conduction edge less the substrate's.", "work_of_separation_J_per_m2": "The energy to part the interface into two relaxed slabs, with the film still strained.", "shortest_distance_across_A": "The shortest distance between an atom of the substrate and one of the film.", "interface_dipole_eV": "How far joining raises the film's levels against the substrate's, from where a common vacuum level puts them.", "standard_errors": "Rough allowances for tied endings, a field in a slab, charge in r²SCAN's bands or a semimetal's gap on the k-mesh. They aren't statistical, and leave out the method's own error."}, "search": ["the learned potential PET-MAD, with D3's dispersion, relaxed 32 placings, and has a work of separation of 0.48 J/m² for this one", "SnF₄ ends, before relaxing and in one cell of its face, in F, SnF₂ at 1.9 Å", "Ba₂PdF₆ ends, before relaxing and in one cell of its face, in F₂, Ba₂ at 1.5 Å, F₄ at 2.9 Å (the cut goes through a plane of F₄, and leaves it partly filled, with F₂)"], "other_endings": [], "bonding": "shortest distance across 2.64 Å (Ba–F, the film's atom first); contacts within 1.17 times their covalent radii and 0.7 Å of both atoms' shortest: Ba–F 6.1 per nm² at 2.64–3.01 Å", "structure": {"cell_A": [[4.065, 8.129, 0.0], [-8.129, 4.065, 0.0], [0.0, 0.0, 57.6]], "symbols": "F Sn F F F F Sn F F F F Sn F F F F Sn F F F F Sn F F F F Sn F F F F Sn F F F F Sn F F F F Sn F F F F Sn F F F F Sn F F F F Sn F F F F Sn F F F F Sn F F F F Sn F F F F Sn F F F F Sn F F F F Sn F F F F Sn F F F F Sn F F F F Sn F F F F Sn F F F F Sn F F F F Sn F F F F Sn F F F F F Ba Ba F F F F Pd Pd F F F F Ba Ba F F F F Ba Ba F F F F Pd Pd F F F F Ba Ba F F F F Ba Ba F F F F Pd Pd F F F F Ba Ba F F F F Ba Ba F F F F Pd Pd F F F F Ba Ba F F F F Ba Ba F F F F Pd Pd F F F F Ba Ba F F F F Ba Ba F F F F Pd Pd F F F F Ba Ba F F", "substrate_atoms": 125, "positions_from_the_learned_potential_A": [[-4.08, 4.07, 6.9], [-4.07, 4.06, 8.77], [-4.07, 6.09, 8.76], [-2.04, 4.06, 8.76], [-0.0, 8.13, 10.66], [-2.03, 6.1, 10.8], [-2.03, 6.1, 12.69], [-2.03, 4.06, 12.69], [-4.06, 6.1, 12.69], [-2.03, 6.1, 14.59], [-4.06, 4.06, 14.59], [-4.06, 4.06, 16.49], [-4.06, 6.1, 16.49], [-2.03, 4.06, 16.49], [-0.0, 8.13, 18.39], [-2.03, 6.1, 18.39], [-2.03, 6.1, 20.3], [-2.03, 4.06, 20.3], [-4.06, 6.1, 20.3], [-2.04, 6.1, 22.21], [-4.06, 4.0, 22.3], [-4.04, 4.06, 24.18], [-4.03, 6.09, 24.13], [-2.0, 4.06, 24.29], [0.08, 8.01, 26.06], [-4.08, 8.13, 6.9], [-4.07, 8.13, 8.77], [-4.07, 10.16, 8.76], [-2.04, 8.13, 8.76], [-4.07, 4.07, 10.66], [-2.03, 10.16, 10.8], [-2.03, 10.16, 12.69], [-2.03, 8.13, 12.69], [-4.06, 10.16, 12.69], [-2.03, 10.16, 14.59], [-4.06, 8.13, 14.59], [-4.06, 8.13, 16.49], [-4.06, 10.16, 16.49], [-2.03, 8.13, 16.49], [-4.06, 4.06, 18.39], [-2.03, 10.16, 18.39], [-2.03, 10.16, 20.3], [-2.03, 8.13, 20.3], [-4.06, 10.16, 20.3], [-2.02, 10.18, 22.21], [-4.01, 8.15, 22.18], [-4.05, 8.12, 24.05], [-4.07, 10.15, 24.27], [-2.04, 8.14, 24.28], [-4.09, 4.16, 26.07], [4.05, 8.13, 6.9], [4.06, 8.13, 8.77], [-0.0, 2.03, 8.76], [-6.1, 4.06, 8.76], [-4.07, 8.13, 10.66], [-6.1, 6.1, 10.8], [-6.1, 6.1, 12.69], [-6.1, 4.06, 12.69], [-0.0, 2.03, 12.69], [-6.1, 6.1, 14.59], [-8.13, 4.06, 14.59], [0.0, 0.0, 16.49], [-0.0, 2.03, 16.49], [-6.1, 4.06, 16.49], [-4.06, 8.13, 18.39], [-6.1, 6.1, 18.39], [-6.1, 6.1, 20.3], [-6.1, 4.06, 20.3], [-0.0, 2.03, 20.3], [-6.08, 6.09, 22.21], [-8.12, 4.07, 22.3], [-8.11, 4.07, 24.19], [0.04, 2.05, 24.29], [-6.08, 4.06, 24.31], [-4.21, 7.99, 25.93], [-0.01, 4.07, 6.9], [-0.0, 4.06, 8.77], [-0.0, 6.09, 8.76], [2.03, 4.06, 8.76], [-0.0, 0.0, 10.66], [2.03, 6.1, 10.8], [2.03, 6.1, 12.69], [2.03, 4.06, 12.69], [-0.0, 6.1, 12.69], [2.03, 6.1, 14.59], [0.0, 4.06, 14.59], [-0.0, 4.06, 16.49], [-0.0, 6.1, 16.49], [2.03, 4.06, 16.49], [4.06, 8.13, 18.39], [2.03, 6.1, 18.39], [2.03, 6.1, 20.3], [2.03, 4.06, 20.3], [-0.0, 6.1, 20.3], [2.04, 6.13, 22.21], [-0.05, 4.03, 22.18], [0.02, 4.07, 24.06], [-0.05, 6.1, 24.12], [-6.08, 8.12, 24.05], [4.04, 8.14, 26.1], [-0.01, 8.13, 6.9], [-0.0, 8.13, 8.77], [-0.0, 10.16, 8.76], [2.03, 8.13, 8.76], [-0.0, 4.07, 10.66], [-2.03, 2.03, 10.8], [-2.03, 2.03, 12.69], [2.03, 8.13, 12.69], [-4.06, 2.03, 12.69], [-2.03, 2.03, 14.59], [0.0, 8.13, 14.59], [-0.0, 8.13, 16.49], [-4.06, 2.03, 16.49], [2.03, 8.13, 16.49], [-0.0, 4.06, 18.39], [-2.03, 2.03, 18.39], [-2.03, 2.03, 20.3], [2.03, 8.13, 20.3], [-4.06, 2.03, 20.3], [-2.03, 2.02, 22.21], [-0.01, 8.19, 22.28], [-0.01, 8.13, 24.16], [-4.06, 2.03, 24.37], [2.03, 8.13, 24.27], [0.17, 4.25, 25.94], [-5.41, 5.27, 50.69], [-0.92, 3.02, 50.7], [-2.13, 1.09, 49.57], [-0.1, 5.15, 49.57], [-4.39, 4.75, 48.3], [-0.46, 9.51, 48.33], [-1.86, 3.49, 48.27], [-1.77, 6.9, 48.32], [-3.13, 4.14, 46.92], [0.92, 2.11, 46.95], [-1.87, 3.51, 45.55], [-1.74, 6.95, 45.55], [-4.4, 4.78, 45.56], [-0.46, 9.47, 45.56], [-2.12, 1.09, 44.33], [-0.08, 5.16, 44.33], [-4.17, 2.17, 42.88], [-1.08, 3.06, 42.88], [-2.1, 6.11, 42.88], [-5.19, 5.22, 42.88], [-3.14, 4.14, 41.44], [0.93, 2.11, 41.43], [-3.38, 1.72, 40.22], [-5.55, 4.38, 40.22], [-2.88, 6.54, 40.2], [-0.73, 3.88, 40.2], [-2.12, 1.09, 38.83], [-0.09, 5.16, 38.83], [-2.89, 6.56, 37.44], [-0.73, 3.9, 37.44], [-3.39, 1.73, 37.46], [-5.54, 4.39, 37.46], [-3.13, 4.14, 36.22], [0.93, 2.11, 36.23], [-5.19, 5.22, 34.78], [-2.1, 6.11, 34.78], [-1.08, 3.06, 34.78], [-4.17, 2.17, 34.78], [-2.12, 1.09, 33.33], [-0.09, 5.16, 33.33], [-5.2, 4.4, 31.1], [-0.56, 9.31, 32.23], [-3.29, 4.05, 33.08], [-1.76, 6.8, 31.97], [-3.23, 4.13, 31.13], [0.83, 2.15, 31.05], [-1.28, 3.79, 31.22], [-1.45, 6.95, 29.2], [-3.15, 4.26, 29.17], [-0.27, 9.51, 29.48], [-4.23, 8.39, 28.55], [-0.5, 4.24, 28.53], [-1.73, 2.42, 27.26], [-5.5, 6.3, 28.05], [0.69, 7.3, 50.69], [-2.95, 9.12, 50.7], [-4.16, 7.19, 49.57], [-6.2, 3.12, 49.57], [1.71, 6.79, 48.3], [1.57, 3.41, 48.33], [-3.9, 9.59, 48.27], [0.26, 0.8, 48.32], [2.96, 6.17, 46.92], [-1.11, 8.21, 46.95], [-3.9, 9.61, 45.55], [0.29, 0.85, 45.55], [1.69, 6.82, 45.56], [1.57, 3.38, 45.56], [-4.15, 7.19, 44.33], [-6.18, 3.13, 44.33], [1.93, 4.2, 42.88], [-3.11, 9.15, 42.88], [4.0, 8.14, 42.88], [0.91, 7.25, 42.88], [2.96, 6.17, 41.44], [-1.1, 8.2, 41.43], [-5.42, 7.82, 40.22], [0.55, 6.41, 40.22], [-0.84, 0.45, 40.2], [-2.76, 9.98, 40.2], [-4.15, 7.19, 38.83], [-6.19, 3.12, 38.83], [-0.86, 0.46, 37.44], [-2.76, 9.99, 37.44], [-5.42, 7.83, 37.46], [0.56, 6.42, 37.46], [2.96, 6.17, 36.22], [-1.1, 8.21, 36.23], [0.91, 7.25, 34.78], [4.0, 8.14, 34.78], [-3.11, 9.16, 34.78], [1.93, 4.2, 34.78], [-4.15, 7.19, 33.33], [-6.19, 3.12, 33.33], [2.49, 5.9, 32.91], [-6.72, 6.78, 32.82], [-3.57, 9.09, 31.34], [0.12, 0.51, 31.91], [3.16, 6.41, 31.15], [-1.02, 8.14, 30.7], [-4.2, 11.02, 29.42], [0.07, 1.62, 29.3], [1.7, 7.75, 31.0], [1.53, 3.88, 30.36], [1.84, 8.37, 28.28], [-5.76, 3.85, 28.41], [-2.57, 9.89, 27.4], [1.66, 5.75, 28.1]], "relaxed_positions_A": [[-4.08, 4.07, 6.9], [-4.07, 4.06, 8.77], [-4.07, 6.09, 8.76], [-2.04, 4.06, 8.76], [-0.0, 8.13, 10.66], [-2.03, 6.1, 10.8], [-2.03, 6.1, 12.69], [-2.03, 4.06, 12.69], [-4.06, 6.1, 12.69], [-2.03, 6.1, 14.59], [-4.06, 4.06, 14.59], [-4.06, 4.06, 16.49], [-4.06, 6.1, 16.49], [-2.03, 4.06, 16.49], [0.0, 8.13, 18.39], [-2.03, 6.1, 18.39], [-2.03, 6.1, 20.3], [-2.03, 4.06, 20.3], [-4.06, 6.1, 20.3], [-2.03, 6.1, 22.19], [-4.05, 3.99, 22.29], [-4.04, 4.05, 24.18], [-4.01, 6.08, 24.05], [-2.0, 4.08, 24.26], [0.06, 8.01, 26.04], [-4.08, 8.13, 6.9], [-4.07, 8.13, 8.77], [-4.07, 10.16, 8.76], [-2.04, 8.13, 8.76], [-4.07, 4.07, 10.66], [-2.03, 10.16, 10.8], [-2.03, 10.16, 12.69], [-2.03, 8.13, 12.69], [-4.06, 10.16, 12.69], [-2.03, 10.16, 14.59], [-4.06, 8.13, 14.59], [-4.06, 8.13, 16.49], [-4.06, 10.16, 16.49], [-2.03, 8.13, 16.49], [-4.06, 4.06, 18.39], [-2.03, 10.16, 18.39], [-2.03, 10.16, 20.3], [-2.03, 8.13, 20.3], [-4.06, 10.16, 20.3], [-2.04, 10.16, 22.19], [-3.98, 8.18, 22.16], [-4.06, 8.13, 24.05], [-4.09, 10.15, 24.23], [-2.04, 8.13, 24.26], [-4.1, 4.14, 26.06], [4.05, 8.13, 6.9], [4.06, 8.13, 8.77], [-0.0, 2.03, 8.76], [-6.1, 4.06, 8.76], [-4.07, 8.13, 10.66], [-6.1, 6.1, 10.8], [-6.1, 6.1, 12.69], [-6.1, 4.06, 12.69], [0.0, 2.03, 12.69], [-6.1, 6.1, 14.59], [-8.13, 4.06, 14.59], [0.0, 0.0, 16.49], [0.0, 2.03, 16.49], [-6.1, 4.06, 16.49], [-4.06, 8.13, 18.39], [-6.1, 6.1, 18.39], [-6.1, 6.1, 20.3], [-6.1, 4.06, 20.3], [0.0, 2.03, 20.3], [-6.09, 6.08, 22.19], [-8.11, 4.07, 22.32], [-8.12, 4.06, 24.21], [0.04, 2.04, 24.21], [-6.09, 4.06, 24.27], [-4.32, 7.91, 25.89], [-0.01, 4.07, 6.9], [-0.0, 4.06, 8.77], [-0.0, 6.09, 8.76], [2.03, 4.06, 8.76], [-0.0, 0.0, 10.66], [2.03, 6.1, 10.8], [2.03, 6.1, 12.69], [2.03, 4.06, 12.69], [0.0, 6.1, 12.69], [2.03, 6.1, 14.59], [0.0, 4.06, 14.59], [0.0, 4.06, 16.49], [0.0, 6.1, 16.49], [2.03, 4.06, 16.49], [4.06, 8.13, 18.39], [2.03, 6.1, 18.39], [2.03, 6.1, 20.3], [2.03, 4.06, 20.3], [0.0, 6.1, 20.3], [2.02, 6.1, 22.19], [-0.07, 4.02, 22.17], [0.02, 4.05, 24.06], [-0.05, 6.1, 24.06], [-6.09, 8.13, 23.91], [4.01, 8.18, 26.1], [-0.01, 8.13, 6.9], [-0.0, 8.13, 8.77], [-0.0, 10.16, 8.76], [2.03, 8.13, 8.76], [-0.0, 4.07, 10.66], [-2.03, 2.03, 10.8], [-2.03, 2.03, 12.69], [2.03, 8.13, 12.69], [-4.06, 2.03, 12.69], [-2.03, 2.03, 14.59], [0.0, 8.13, 14.59], [0.0, 8.13, 16.49], [-4.06, 2.03, 16.49], [2.03, 8.13, 16.49], [0.0, 4.06, 18.39], [-2.03, 2.03, 18.39], [-2.03, 2.03, 20.3], [2.03, 8.13, 20.3], [-4.06, 2.03, 20.3], [-2.02, 2.02, 22.19], [-0.01, 8.2, 22.27], [-0.0, 8.13, 24.16], [-4.06, 2.02, 24.3], [2.04, 8.12, 24.23], [0.32, 4.25, 25.91], [-5.41, 5.28, 50.59], [-0.92, 3.03, 50.6], [-2.13, 1.1, 49.47], [-0.1, 5.16, 49.47], [-4.39, 4.76, 48.2], [-0.46, 9.52, 48.23], [-1.87, 3.5, 48.17], [-1.77, 6.91, 48.22], [-3.14, 4.15, 46.82], [0.92, 2.12, 46.85], [-1.87, 3.52, 45.45], [-1.75, 6.96, 45.45], [-4.41, 4.79, 45.46], [-0.46, 9.48, 45.46], [-2.12, 1.1, 44.22], [-0.09, 5.17, 44.23], [-4.17, 2.18, 42.78], [-1.08, 3.07, 42.78], [-2.1, 6.12, 42.78], [-5.19, 5.23, 42.78], [-3.14, 4.15, 41.34], [0.92, 2.12, 41.33], [-3.39, 1.73, 40.12], [-5.55, 4.39, 40.11], [-2.88, 6.55, 40.1], [-0.73, 3.89, 40.1], [-2.12, 1.1, 38.73], [-0.09, 5.17, 38.73], [-2.89, 6.57, 37.34], [-0.73, 3.91, 37.34], [-3.39, 1.74, 37.36], [-5.54, 4.4, 37.36], [-3.14, 4.15, 36.12], [0.93, 2.12, 36.12], [-5.19, 5.23, 34.68], [-2.1, 6.11, 34.67], [-1.08, 3.07, 34.67], [-4.17, 2.18, 34.68], [-2.12, 1.1, 33.23], [-0.09, 5.16, 33.23], [-5.2, 4.13, 30.95], [-0.55, 9.32, 32.02], [-3.27, 4.18, 32.93], [-1.78, 6.86, 31.88], [-3.22, 4.06, 30.99], [0.86, 2.21, 30.83], [-1.24, 3.99, 31.05], [-1.7, 6.94, 29.07], [-3.15, 3.94, 29.02], [-0.42, 9.43, 29.2], [-4.26, 8.38, 28.49], [-0.57, 4.37, 28.43], [-1.64, 2.48, 26.94], [-5.25, 6.16, 27.94], [0.69, 7.31, 50.59], [-2.95, 9.13, 50.6], [-4.17, 7.2, 49.47], [-6.2, 3.13, 49.47], [1.71, 6.8, 48.2], [1.57, 3.42, 48.23], [-3.9, 9.6, 48.17], [0.26, 0.81, 48.22], [2.96, 6.18, 46.82], [-1.11, 8.22, 46.85], [-3.91, 9.62, 45.45], [0.29, 0.86, 45.45], [1.69, 6.82, 45.46], [1.57, 3.39, 45.46], [-4.15, 7.2, 44.22], [-6.18, 3.14, 44.23], [1.92, 4.21, 42.78], [-3.11, 9.16, 42.78], [4.0, 8.15, 42.78], [0.91, 7.26, 42.78], [2.96, 6.18, 41.34], [-1.11, 8.21, 41.33], [-5.42, 7.82, 40.12], [0.55, 6.42, 40.11], [-0.85, 0.46, 40.1], [-2.77, 9.99, 40.1], [-4.15, 7.2, 38.73], [-6.19, 3.13, 38.73], [-0.86, 0.47, 37.34], [-2.76, 10.0, 37.34], [-5.42, 7.84, 37.36], [0.55, 6.43, 37.36], [2.96, 6.18, 36.12], [-1.1, 8.22, 36.12], [0.91, 7.26, 34.68], [4.0, 8.15, 34.67], [-3.11, 9.16, 34.67], [1.92, 4.21, 34.68], [-4.16, 7.2, 33.23], [-6.19, 3.13, 33.23], [2.43, 6.07, 32.79], [-6.67, 6.95, 32.55], [-3.72, 9.03, 31.21], [0.2, 0.64, 31.84], [3.14, 6.48, 31.03], [-1.1, 8.13, 30.53], [-4.16, 11.01, 29.29], [0.11, 1.61, 29.09], [1.82, 7.95, 30.85], [1.54, 3.85, 29.97], [1.9, 8.5, 28.24], [-5.79, 3.75, 28.35], [-2.71, 9.93, 27.05], [1.6, 5.89, 27.98]], "largest_force_eV_per_A": 0.099}, "notes_on_the_results": {"warnings": ["The slab of SnF₄ carries a field, by which its levels are put 0.12 eV lower at the interface than in its middle. The values are less sure for that.", "In the slab of Ba₂PdF₆, the elements' potentials have shifted from the bulk's by amounts that differ by 0.38 eV, and their mean places its edges.", "Ba₂PdF₆'s bare levels, and so the dipole, are those of its partly filled plane, and may be far from a real surface's. So may the line-up, where the crystals hardly bond.", "In r²SCAN's narrower gaps the two crystals' bands overlap, so charge that passes between them may make the offsets too small.", "The joined cell has rearranged, moving an atom of F in Ba₂PdF₆ by 2.1 Å, and another search could end elsewhere.", "Alone, the slab of Ba₂PdF₆ has rearranged, moving an atom of F by 2.0 Å, much as in the joined cell. Its bare levels are that slab's, and the work is measured against it."]}, "run_times": ["structure search with the learned potential PET-MAD and D3 (233 atoms): 731 s on 16 vCPUs (Intel Xeon).", "r²SCAN+rVV10 potentials and edges of a bulk crystal in our DFT code, 2 runs (5 to 18 atoms): 5 to 8 s each on 16 vCPUs (AMD EPYC).", "HSE06 band edges of a bulk crystal in our DFT code, 2 runs (5 to 18 atoms): 6 to 13 s each on 16 vCPUs (AMD EPYC).", "r²SCAN+rVV10 relaxation of a slab in our DFT code, 3 runs (108 to 233 atoms): 94 to 2,392 s each on 16 vCPUs (Intel Xeon).", "r²SCAN+rVV10 single point of a slab in our DFT code (233 atoms): 457 s on 60 vCPUs (Intel Xeon).", "r²SCAN+rVV10 single point of a slab in our DFT code, 2 runs (108 to 125 atoms): 130 to 269 s each on 16 vCPUs (Intel Xeon)."]}